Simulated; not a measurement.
{"formula": "Na8TiP4", "space_group": "Fd-3m", "property": "Bader charges", "method": {"name": "r²SCAN, with Bader's analysis of the density", "program": "our DFT code", "known_error": "In our tests on over 100 crystals, our DFT code's and VASP's mean charges of an element differed by 0.01 e in the median, and by about 0.3 e at most, in perchlorates, where our DFT code's match a calculation with all the electrons."}, "notes": ["A Bader charge is not an oxidation state: in a salt it's usually smaller, and in an alloy it also counts how the atoms share the space.", "Our own script averages the atoms' charges, and gives any maximum of the density on a bond between two like atoms of a non-metal or metalloid to those atoms.", "The remaining notes are on the crystal's structure and ground state.", "The gap in r²SCAN is typically 20 to 30% too narrow, by our tests."], "structure": {"origin_choice": 2, "cell": {"a": 13.389}, "sites": [["Na", "16c", 0, 0, 0], ["Na", "48f", 0.4044, 0.125, 0.125], ["Ti", "8a", 0.125, 0.125, 0.125], ["P", "32e", 0.229, 0.229, 0.229]], "relaxed_in": "r²SCAN", "starting_structure": "a guess, made by putting other elements into another crystal's structure, and relaxing or resizing it with learned potentials"}, "values": {"mean_charges_e": {"Na": 0.8, "Ti": 1.48, "P": -1.97}, "mean_basin_volumes_Å3": {"Na": 10.9, "Ti": 11.1, "P": 50.1}}, "ground_state": {"method": "r²SCAN", "program": "our DFT code", "energy_above_hull_meV_per_atom": 0, "magnetic_order": "none"}, "run_times": {"this_property": ["Our DFT code, r²SCAN single point with Bader charges (26 atoms, 4×4×4 k-mesh): 26 s on 4 vCPUs (Intel Xeon)."]}}